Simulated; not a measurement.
{"reaction": "TiF4 + HCOOH → Ti(HCOO)F3 + HF", "what": "Protolysis in the gas: the HCOO of HCOOH takes the place of F on Ti, and that leaves with its H.", "abbreviations": {"HCOO": "formate"}, "about": "One reaction of two uncharged molecules in the gas. The first is a precursor for atomic layer or chemical vapour deposition, a fragment of one or the product of its earlier exchanges, and the other a co-reactant, etchant, by-product or radical that it may meet. Such reactions run where doses overlap, and are only analogues of those on a surface. The reaction was listed by rule, so the same pair may react faster in another way, and its molecules may never have been made. Each is taken as a monomer, though some, such as BH3 and many of Al's, dimerise. Formulas show which atoms are joined, and no multiple bonds.", "method": {"program": "PySCF 2.15.1, in Gaussian basis sets with density fitting. Elements beyond Kr have scalar-relativistic core potentials, and lighter ones no relativity.", "search": "The learned potential OrbMol-v2 searched each molecule's shapes, conformers and spins. It sought the path from random guesses with the bonds half made, and by drawing the free molecules together, and followed each saddle down on both sides. Isomers of one complex are taken to interconvert freely.", "structures": "The lowest few forms of each molecule and the lowest path's saddles were relaxed in ωB97X-D3(BJ), in def2-TZVP with def2-SVP on C and H. So were that path's intermediates, and the reactants' complex and the deepest one where the potential binds them by over 34 kJ/mol, in one whole spin. That functional also gave the harmonic vibrations (by finite differences), the dipoles, the Mayer bond orders and the Hirshfeld charges, whose free atoms are spherical, spin-restricted Hartree–Fock ones.", "energies": "Single points on those structures in def2-TZVPD, with no counterpoise correction. ωB97M-V is the main method, and each molecule has the spin that is lowest in it. Open shells are unrestricted, and so is a singlet saddle, pair's complex or molecule with a partly filled d shell, where ωB97X-D3(BJ) finds that lower. Those states were tested for stability only in that functional, from which the others start. The d⁰ molecules of Cr, Ru and Os were tested too, unless a doubt says otherwise, but are taken as open shells only where all four functionals prefer that by 8 kJ/mol or more, since exact exchange favours it. Other singlet molecules are restricted and untested. r²SCAN has no exact exchange, and usually puts barriers too low. Spin–orbit coupling is left out, but for the levels of free O, OH and halogen atoms, which are from separate first-order PBE0 runs in our DFT code.", "CCSD(T)": "On restricted Hartree–Fock orbitals with a frozen core, in def2-TZVPP, plus MP2's change on going to def2-QZVPP. It isn't extrapolated to a complete basis. Transition metals' outer s and p shells, and the d shells of Ga to Br and In to I, are correlated in these valence bases with no counterpoise correction, which overbinds their saddles and complexes (by up to 26 kJ/mol, or 39%, in a few tests in MP2).", "thermal_terms": "Ideal gases at 1 bar, of rigid rotors with unscaled harmonic vibrations, each in one conformer. The entropy of modes under about 100 cm⁻¹ is damped by Grimme's formula. All the methods share these terms.", "rates": "Transition-state theory from the free reactants over each saddle, with Eckart's tunnelling. That is in series with their meeting, as hard spheres 5 Å across, and with the products' parting, by detailed balance with such a meeting (or for a single product, with its falling apart at kT/h). They're forward rates, in the limit of high pressure, with any complex in a steady state. An error of 10 kJ/mol changes one eightfold at 300 °C. The shared entropies' error can be tenfold too, and isn't in the spread."}, "known_errors": ["Against measurements on small molecules, ωB97M-V missed three of our five marks. Its reaction enthalpies are off by 7 kJ/mol on average (8%) in 27 cases with no transition metal, which passed, and by 20 (24%) in 14 with one, which missed. Its 16 rates of abstraction are off threefold on average, which passed. Its 12 other rates are off twentyfold, and their changes between like cases by 106%, which missed. The worst are its only two of transition metals: Ti(NMe2)4 with NH3 is ten million times too slow, for no known reason, and Fe(CO)4 with H2, which changes spin, 20,000 times too fast. Its 20 activation energies are off by 7 kJ/mol (42%), which missed. In that order CCSD(T), which lacks that Ti case, is off by 6%, 16%, elevenfold, eightfold and 21%. Four more cases have no calculated rate. Nearly all the rates are of silanes and germanes, and none is of Mo, W, Ru, Rh or Ir, nor of an exchange between centres, a silylation, an addition to an oxo or a transfer of O.", "In 47 random cases with a rate, most of them small, a separate search from other random starts gave one over ten times higher in 1 (2%), by 300,000 times, and over ten times lower in 2.", "DFT refines only the potential's lowest saddle for a stage, unless that fails. "], "molecules": {"TiF4": {"spin": "singlet", "reacting_bonds": ["Ti–F 1.74 Å, order 0.98"], "dipole_D": 0.0, "symmetry_number": 12}, "HCOOH": {"spin": "singlet", "reacting_bonds": ["H–O 0.97 Å, order 0.95"], "dipole_D": 1.52, "symmetry_number": 1}, "Ti(HCOO)F3": {"spin": "singlet", "reacting_bonds": ["Ti–O 2.01 Å, order 0.64; summed over that group's 2 donor atoms, 1.11"], "dipole_D": 2.82, "symmetry_number": 1}, "HF": {"spin": "singlet", "reacting_bonds": ["H–F 0.93 Å, order 0.97"], "dipole_D": 1.9, "symmetry_number": 1}}, "reaction_enthalpy_at_298_K_kJ_mol": {"ωB97M-V": 38.4, "PW6B95-D3(BJ)": 38.3, "PBE0-D3(BJ)": 40.0, "r²SCAN-D4": 38.2, "CCSD(T)": 24.5, "range": "15.5 kJ/mol, 43% of their mean size", "signs": "agree"}, "of_which_zero_point_kJ_mol": -7.2, "reaction_entropy_at_298_K_J_mol_K": -10.5, "ωB97M-V_reaction_free_energy_at_1_bar_kJ_mol": {"100 °C": 42.6, "200 °C": 43.8, "300 °C": 44.9, "400 °C": 45.9}, "paths": [{"whole_spin": "singlet", "tries": 192, "path": "The lowest found. A lower one may exist.", "stages": [{"saddle_between": "the reactants' complex and the products' complex, by descents in DFT", "imaginary_mode_cm-1": "142i", "enthalpy_over_the_free_reactants_at_298_K_kJ_mol": {"ωB97M-V": 25.1, "PW6B95-D3(BJ)": 26.9, "PBE0-D3(BJ)": 29.8, "r²SCAN-D4": 19.1, "CCSD(T)": 16.4, "range": "13.4 kJ/mol, 57% of their mean size", "signs": "agree"}, "of_which_zero_point_kJ_mol": 0.3, "entropy_at_298_K_J_mol_K": -154.3, "parting": ["Ti–F 2.30 Å, order 0.28", "H–O 1.73 Å, order 0.07"], "forming": ["Ti–O 1.98 Å, order 0.64; summed over that group's 2 donor atoms, 0.89", "H–F 0.96 Å, order 0.85"], "charge_on_the_first_reactants_atoms_e": -0.03, "structure_Å": "Ti 0.00 0.00 0.00; F -0.65 0.98 1.28; F -0.44 -1.62 0.45; F 1.73 -0.12 0.19; F 0.65 1.99 -0.95; O -1.33 0.05 -1.48; C -0.62 -0.08 -2.54; H -1.16 -0.27 -3.49; O 0.62 0.01 -2.49; H 0.96 1.52 -1.73"}], "lowest_complexes_found": [{"what": "the reactants' complex", "enthalpy_over_the_free_reactants_at_298_K_kJ_mol": {"ωB97M-V": -60.3, "PW6B95-D3(BJ)": -57.1, "PBE0-D3(BJ)": -56.8, "r²SCAN-D4": -63.3, "range": "6.5 kJ/mol, 11% of their mean size", "signs": "agree"}, "entropy_at_298_K_J_mol_K": -150.5, "parting": ["Ti–F 1.82 Å, order 0.75", "H–O 0.99 Å, order 0.91"], "forming": ["Ti–O 2.24 Å, order 0.29", "H–F 1.71 Å, order 0.07"], "charge_on_the_first_reactants_atoms_e": -0.17}]}], "rates": {"°C": [100, 200, 300, 400], "log10_rate_constant_cm3_per_molecule_and_s": {"ωB97M-V": [-18.0, -17.1, -16.4, -16.0], "PW6B95-D3(BJ)": [-18.3, -17.3, -16.6, -16.1], "PBE0-D3(BJ)": [-18.7, -17.6, -16.9, -16.3], "r²SCAN-D4": [-17.2, -16.4, -15.9, -15.5], "CCSD(T)": [-16.8, -16.1, -15.6, -15.3], "range": [1.9, 1.5, 1.3, 1.0]}, "ωB97M-V_log10_chance_per_collision": [-8.6, -7.7, -7.1, -6.7], "ωB97M-V_limited_at_300_°C_by": "a saddle", "ωB97M-V_tunnelling_factor_at_the_highest_saddle": [1.0, 1.0, 1.0, 1.0]}, "run_times": ["search over shapes, conformers and spins, with the learned potential OrbMol-v2, 4 runs (2 to 8 atoms): 12 to 33 s each on 4 vCPUs (AMD EPYC).", "ωB97X-D3(BJ) relaxations and vibrations, and single points in four functionals, in PySCF, 2 runs (5 to 8 atoms): 105 to 692 s each on 8 vCPUs (AMD EPYC, Intel Xeon).", "ωB97X-D3(BJ) relaxations and vibrations, and single points in four functionals, in PySCF, 2 runs (2 to 5 atoms): 10 to 63 s each on 4 vCPUs (AMD EPYC).", "search for a reaction's path, with the learned potential OrbMol-v2, 2 runs (10 atoms): 208 to 357 s each on 16 vCPUs (AMD EPYC).", "ωB97X-D3(BJ) saddle search and vibrations, and single points in four functionals, in PySCF (10 atoms): 1,578 s on 8 vCPUs (AMD EPYC).", "ωB97X-D3(BJ) relaxation of a complex, its vibrations, and single points in four functionals, in PySCF (10 atoms): 713 s on 8 vCPUs (AMD EPYC).", "CCSD(T) in a triple-zeta basis, and MP2 in that and a quadruple-zeta one, in PySCF, 2 runs (8 to 10 atoms): 651 to 1,756 s each on 16 vCPUs (AMD EPYC).", "CCSD(T) in a triple-zeta basis, and MP2 in that and a quadruple-zeta one, in PySCF (5 atoms): 162 s on 8 vCPUs (AMD EPYC).", "CCSD(T) in a triple-zeta basis, and MP2 in that and a quadruple-zeta one, in PySCF, 2 runs (2 to 5 atoms): 4 to 26 s each on 4 vCPUs (AMD EPYC)."]}